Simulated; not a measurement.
{"series": "Thermal ALD from Ni(Me-amd)2 and Si3H8", "what_changes": "the film or its face", "about": "These values are gathered from the members' own records, and the series may have further members that aren't given here. A pair of members is compared in the methods that have both. The methods disagree on it if two put it in opposite orders, each by more than any stated margin, and it's otherwise too close to tell if one is within that margin. Signs are counted likewise. A percentage is null where the mean size is within the margin. Agreement between methods doesn't show that they're right.", "quantities": [{"quantity": "the lowest temperature at which the precursor by itself goes on depositing its metal, or a carbide, nitride, oxide or phosphide of it, in K", "methods_and_checks": ["Our own mean-field simulations of thermal ALD on one face of the film, every 25 °C from 50 to 650 °C, with rate constants from plane-wave DFT: rev-vdW-DF2's structures and vibrations, and each functional's single points. Doses are 10 Pa of the precursor for 2 s and 100 Pa of each co-reactant for 10 s. optB88-vdW is close kin to rev-vdW-DF2, and RPBE has no dispersion, which can give a molecule a false barrier to landing. The model has only the film's own surface and buries free carbon only where a quantity says so, so it can miss the decomposition that ends a real window. It assumes that by-products never return, so that an uphill cycle can run, that a dose of Si or B limits itself, and that just one layer of a compound film can react in a cycle, and mixes freely. It also assumes that H and a co-reactant's own species don't crowd the precursor's, though in DFT's layers they do. Many windows rest on that, so a note gives rev-vdW-DF2's value with shared crowding where it differs. Each cycle has its own list of steps, whose choice can change a carbon-bearing precursor's growth hundreds of times, and decide whether there is any. A full layer can jam, since a step's products need their whole size in it, which can give a false lack of growth. Growth can be very sensitive to those sizes: making one residue 7% smaller cut one cycle's a hundredfold, and giving fragments that differ only in H their own sizes, in place of one, moved some onsets by over 200 K, in several functionals alike. Growth counts as the film's where it's near its composition, the precursor doesn't go on depositing with its residues, and no one foreign solid stays favoured, with over one atom a nm² of its foreign elements on the face, through all the doses (in unlimited growth, the precursor's) of the last cycle, or of most of the last ones where they swing. One usually is after some dose, so a real film may be impure. Growth doesn't count as self-limited where a longer dose of the precursor, or of a co-reactant with Al or Zn, was found to raise the deposit steeply, to several layers. All four functionals put every checked deposition from a halide, a carbonyl or RuO4 too far uphill, by about half of its enthalpy's mean size, so a lack of growth, or etching, may be false even where they agree. This model missed our pass mark against published processes (70% of each outcome right, and temperatures within 50 K, better than guessing their median and 75% in order). So did an earlier version, whose cases guided its changes. It ran at its own doses, on flat faces, and is fitted to no case, but wasn't built blind to any. Growth counted, self-limited or not, at any temperature that the paper tried, unless one foreign solid stayed favoured. The figures are rev-vdW-DF2's. Its new cases are too few for a pass. Of 6 processes that grew the metal, it grew it in 3, but all of those are just old cases with one more dose. In 6 that grew an oxide or a nitride, it grew no metal, but nothing else either. For 7 precursors, its temperatures of decomposition were a mean 219 K from the published ones (42% of the absolute temperature; +162 K with its sign), or 120 K (23%; +40 K) if their carbon can become graphite, against 85 K for guessing their median. Many of the published ones are only upper bounds, and one is disputed. On the old cases, which are no test of the changes, it grew the metal in 19 of the 24 that did (RPBE in 4, and rev-vdW-DF2 in 2 if every adsorbate crowds every other), and wrongly in 3 of the 11 that didn't. It was off by 78 K (16%; +58 K) in 18 lowest reported temperatures of growth, against 47 K for guessing, and by 267 K (50%; +255 K) in 8 of decomposition, or 126 K (24%; +37 K) with graphite, against 86 K. Temperatures outside 50 to 650 °C count as those ends, and without graphite 9 of the 15 precursors didn't decompose below 650 °C. Most of the processes that grew the metal burn the ligands of Ru, Rh or Ir, and none confirms the model's growth from a chloride, or of a silicide or an aluminide. The model also missed our pass mark on published processes for Co, Cu, Ni, Pt, W and four nitrides, with no silicide or aluminide among them. They were listed beforehand, but the model was then changed after runs on closely related cycles, and a few weren't calculated. In rev-vdW-DF2 it grew the metal in 13 of 15 that did (7 if every adsorbate crowds every other, and 4 in RPBE), though two of those were only a Cu precursor's own decomposition. The count stayed at 13 until more of nitrogen's steps were added, which made it 14, but that came after these results had been seen, so the gain is no test. It grew the metal in just 2 of 12 more that had been set aside as poorer tests. It grew a conducting nitride in 2 of 10 that did, and only from 450 °C. Of 28 that gave an oxide, another nitride or nothing, it wrongly grew the conductor in 11 (4 with that crowding), and nothing in 14. With O₂ or O₃ as the only co-reactant, all 12 processes of Co, Cu, Ni and W really gave oxides, but it gave the metal in 7. It was off by a mean 122 K (23% of the absolute temperature; +89 K with its sign) in 11 lowest reported temperatures of growth, most of all on the nitrides, against 79 K for guessing their median. In 11 temperatures of decomposition, many only bounds and none on Cu or Ni, it was off by 264 K (51%; +264 K), or 135 K (26%; +84 K) with graphite, against 66 K. Those figures count as 650 °C the 2 that didn't grow below that, and the 7 that didn't decompose (1 with graphite)."], "members": [{"member": "NiSi(010)", "note": "Any metal from the precursor by itself grows at this compound face's rates, though it would soon cover the face, so such growth may be false. As the precursor lands, a ligand already lets go of much of its hold on the metal, so its binding includes that, and its first barriers aren't those of the whole molecule. Whether a search finds such a form is partly chance, and can make similar precursors' binding differ by over 2 eV. The precursor's carbon has no sink in the model's main runs, so any that stays shuts the face, and limits the growth by assumption. A lack of deposition by the precursor alone, or a window's upper end, is therefore no sign that it's stable. In the other limit, if its carbon can also become graphite with no barrier, which may be too easy, the precursor alone first goes on depositing at 175 °C in rev-vdW-DF2. Only bare C atoms and chains become graphite, so any other fragments can jam the face, and delay that by over 100 K. Near or below the simulated amounts of Ni* and N*, DFT's layers rebuild the face or react, so their saturation is unsure, and a real face may go on reacting.", "rev-vdW-DF2": 448.0, "r²SCAN+rVV10": 473.0, "optB88-vdW": 448.0, "RPBE": 423.0}, {"member": "NiSi(111)", "note": "With shared crowding, 448 K. Any metal from the precursor by itself grows at this compound face's rates, though it would soon cover the face, so such growth may be false. As the precursor lands, a ligand already lets go of much of its hold on the metal, so its binding includes that, and its first barriers aren't those of the whole molecule. Whether a search finds such a form is partly chance, and can make similar precursors' binding differ by over 2 eV. The precursor's carbon has no sink in the model's main runs, so any that stays shuts the face, and limits the growth by assumption. A lack of deposition by the precursor alone, or a window's upper end, is therefore no sign that it's stable. In the other limit, if its carbon can also become graphite with no barrier, which may be too easy, the precursor alone first goes on depositing at 150 °C in rev-vdW-DF2. Only bare C atoms and chains become graphite, so any other fragments can jam the face, and delay that by over 100 K. Near or below the simulated amounts of N*, DFT's layers rebuild the face or react, so their saturation is unsure, and a real face may go on reacting.", "rev-vdW-DF2": 423.0, "r²SCAN+rVV10": 423.0, "optB88-vdW": 448.0, "RPBE": 523.0}, {"member": "NiSi₂(111)", "note": "With shared crowding, 748 K. Any metal from the precursor by itself grows at this compound face's rates, though it would soon cover the face, so such growth may be false. As the precursor lands, a ligand already lets go of much of its hold on the metal, so its binding includes that, and its first barriers aren't those of the whole molecule. Whether a search finds such a form is partly chance, and can make similar precursors' binding differ by over 2 eV. The precursor's carbon has no sink in the model's main runs, so any that stays shuts the face, and limits the growth by assumption. A lack of deposition by the precursor alone, or a window's upper end, is therefore no sign that it's stable. In the other limit, if its carbon can also become graphite with no barrier, which may be too easy, the precursor alone first goes on depositing at 325 °C in rev-vdW-DF2. Only bare C atoms and chains become graphite, so any other fragments can jam the face, and delay that by over 100 K. Near or below the simulated amounts of Ni*, DFT's layers rebuild the face or react, so their saturation is unsure, and a real face may go on reacting.", "rev-vdW-DF2": 598.0, "r²SCAN+rVV10": 623.0, "optB88-vdW": 573.0, "RPBE": 673.0}, {"member": "δ-Ni₂Si(100)", "note": "Perhaps lower in rev-vdW-DF2, r²SCAN+rVV10, optB88-vdW and RPBE. Any metal from the precursor by itself grows at this compound face's rates, though it would soon cover the face, so such growth may be false. As the precursor lands, a ligand already lets go of much of its hold on the metal, so its binding includes that, and its first barriers aren't those of the whole molecule. Whether a search finds such a form is partly chance, and can make similar precursors' binding differ by over 2 eV. The precursor's carbon has no sink in the model's main runs, so any that stays shuts the face, and limits the growth by assumption. A lack of deposition by the precursor alone, or a window's upper end, is therefore no sign that it's stable. In the other limit, if its carbon can also become graphite with no barrier, which may be too easy, the precursor alone first goes on depositing at 50 °C in rev-vdW-DF2. Only bare C atoms and chains become graphite, so any other fragments can jam the face, and delay that by over 100 K.", "rev-vdW-DF2": 323.0, "r²SCAN+rVV10": 323.0, "optB88-vdW": 323.0, "RPBE": 323.0}], "agreement": {"margin": 25.0, "all methods but RPBE": {"on_each_member's_sign": {"agree": 4, "disagree": 0}, "on_each_pair's_order": {"agree": 5, "disagree": 0, "too_close_to_tell": 1}}, "all methods": {"on_each_member's_sign": {"agree": 4, "disagree": 0}, "on_each_pair's_order": {"agree": 5, "disagree": 1}}, "r²SCAN+rVV10 against rev-vdW-DF2": {"on_each_member's_sign": {"agree": 4, "disagree": 0}, "on_each_pair's_order": {"agree": 5, "disagree": 0, "too_close_to_tell": 1}, "mean_difference": 12.5, "mean_absolute_difference_as_percent_of_the_mean_size": 2.8, "mean_absolute_difference_in_changes_between_members_as_percent_of_their_mean_size": 11.8}, "optB88-vdW against rev-vdW-DF2": {"on_each_member's_sign": {"agree": 4, "disagree": 0}, "on_each_pair's_order": {"agree": 5, "disagree": 0, "too_close_to_tell": 1}, "mean_difference": 0.0, "mean_absolute_difference_as_percent_of_the_mean_size": 2.8, "mean_absolute_difference_in_changes_between_members_as_percent_of_their_mean_size": 17.6}, "RPBE against rev-vdW-DF2": {"on_each_member's_sign": {"agree": 4, "disagree": 0}, "on_each_pair's_order": {"agree": 5, "disagree": 0, "too_close_to_tell": 1}, "mean_difference": 37.5, "mean_absolute_difference_as_percent_of_the_mean_size": 11.2, "mean_absolute_difference_in_changes_between_members_as_percent_of_their_mean_size": 52.9}}}, {"quantity": "the lowest temperature at which one dose of the precursor by itself leaves a C atom a nm² in broken ligands, in K", "methods_and_checks": ["Our own mean-field simulations of thermal ALD on one face of the film, every 25 °C from 50 to 650 °C, with rate constants from plane-wave DFT: rev-vdW-DF2's structures and vibrations, and each functional's single points. Doses are 10 Pa of the precursor for 2 s and 100 Pa of each co-reactant for 10 s. optB88-vdW is close kin to rev-vdW-DF2, and RPBE has no dispersion, which can give a molecule a false barrier to landing. The model has only the film's own surface and buries free carbon only where a quantity says so, so it can miss the decomposition that ends a real window. It assumes that by-products never return, so that an uphill cycle can run, that a dose of Si or B limits itself, and that just one layer of a compound film can react in a cycle, and mixes freely. It also assumes that H and a co-reactant's own species don't crowd the precursor's, though in DFT's layers they do. Many windows rest on that, so a note gives rev-vdW-DF2's value with shared crowding where it differs. Each cycle has its own list of steps, whose choice can change a carbon-bearing precursor's growth hundreds of times, and decide whether there is any. A full layer can jam, since a step's products need their whole size in it, which can give a false lack of growth. Growth can be very sensitive to those sizes: making one residue 7% smaller cut one cycle's a hundredfold, and giving fragments that differ only in H their own sizes, in place of one, moved some onsets by over 200 K, in several functionals alike. Growth counts as the film's where it's near its composition, the precursor doesn't go on depositing with its residues, and no one foreign solid stays favoured, with over one atom a nm² of its foreign elements on the face, through all the doses (in unlimited growth, the precursor's) of the last cycle, or of most of the last ones where they swing. One usually is after some dose, so a real film may be impure. Growth doesn't count as self-limited where a longer dose of the precursor, or of a co-reactant with Al or Zn, was found to raise the deposit steeply, to several layers. All four functionals put every checked deposition from a halide, a carbonyl or RuO4 too far uphill, by about half of its enthalpy's mean size, so a lack of growth, or etching, may be false even where they agree. This model missed our pass mark against published processes (70% of each outcome right, and temperatures within 50 K, better than guessing their median and 75% in order). So did an earlier version, whose cases guided its changes. It ran at its own doses, on flat faces, and is fitted to no case, but wasn't built blind to any. Growth counted, self-limited or not, at any temperature that the paper tried, unless one foreign solid stayed favoured. The figures are rev-vdW-DF2's. Its new cases are too few for a pass. Of 6 processes that grew the metal, it grew it in 3, but all of those are just old cases with one more dose. In 6 that grew an oxide or a nitride, it grew no metal, but nothing else either. For 7 precursors, its temperatures of decomposition were a mean 219 K from the published ones (42% of the absolute temperature; +162 K with its sign), or 120 K (23%; +40 K) if their carbon can become graphite, against 85 K for guessing their median. Many of the published ones are only upper bounds, and one is disputed. On the old cases, which are no test of the changes, it grew the metal in 19 of the 24 that did (RPBE in 4, and rev-vdW-DF2 in 2 if every adsorbate crowds every other), and wrongly in 3 of the 11 that didn't. It was off by 78 K (16%; +58 K) in 18 lowest reported temperatures of growth, against 47 K for guessing, and by 267 K (50%; +255 K) in 8 of decomposition, or 126 K (24%; +37 K) with graphite, against 86 K. Temperatures outside 50 to 650 °C count as those ends, and without graphite 9 of the 15 precursors didn't decompose below 650 °C. Most of the processes that grew the metal burn the ligands of Ru, Rh or Ir, and none confirms the model's growth from a chloride, or of a silicide or an aluminide. The model also missed our pass mark on published processes for Co, Cu, Ni, Pt, W and four nitrides, with no silicide or aluminide among them. They were listed beforehand, but the model was then changed after runs on closely related cycles, and a few weren't calculated. In rev-vdW-DF2 it grew the metal in 13 of 15 that did (7 if every adsorbate crowds every other, and 4 in RPBE), though two of those were only a Cu precursor's own decomposition. The count stayed at 13 until more of nitrogen's steps were added, which made it 14, but that came after these results had been seen, so the gain is no test. It grew the metal in just 2 of 12 more that had been set aside as poorer tests. It grew a conducting nitride in 2 of 10 that did, and only from 450 °C. Of 28 that gave an oxide, another nitride or nothing, it wrongly grew the conductor in 11 (4 with that crowding), and nothing in 14. With O₂ or O₃ as the only co-reactant, all 12 processes of Co, Cu, Ni and W really gave oxides, but it gave the metal in 7. It was off by a mean 122 K (23% of the absolute temperature; +89 K with its sign) in 11 lowest reported temperatures of growth, most of all on the nitrides, against 79 K for guessing their median. In 11 temperatures of decomposition, many only bounds and none on Cu or Ni, it was off by 264 K (51%; +264 K), or 135 K (26%; +84 K) with graphite, against 66 K. Those figures count as 650 °C the 2 that didn't grow below that, and the 7 that didn't decompose (1 with graphite)."], "members": [{"member": "NiSi(010)", "note": "Perhaps lower in rev-vdW-DF2, r²SCAN+rVV10, optB88-vdW and RPBE. With shared crowding, 348 K. Any metal from the precursor by itself grows at this compound face's rates, though it would soon cover the face, so such growth may be false. As the precursor lands, a ligand already lets go of much of its hold on the metal, so its binding includes that, and its first barriers aren't those of the whole molecule. Whether a search finds such a form is partly chance, and can make similar precursors' binding differ by over 2 eV. The precursor's carbon has no sink in the model's main runs, so any that stays shuts the face, and limits the growth by assumption. A lack of deposition by the precursor alone, or a window's upper end, is therefore no sign that it's stable. In the other limit, if its carbon can also become graphite with no barrier, which may be too easy, the precursor alone first goes on depositing at 175 °C in rev-vdW-DF2. Only bare C atoms and chains become graphite, so any other fragments can jam the face, and delay that by over 100 K. Near or below the simulated amounts of Ni* and N*, DFT's layers rebuild the face or react, so their saturation is unsure, and a real face may go on reacting.", "rev-vdW-DF2": 323.0, "r²SCAN+rVV10": 323.0, "optB88-vdW": 323.0, "RPBE": 323.0}, {"member": "NiSi(111)", "note": "Perhaps lower in rev-vdW-DF2, r²SCAN+rVV10, optB88-vdW and RPBE. Any metal from the precursor by itself grows at this compound face's rates, though it would soon cover the face, so such growth may be false. As the precursor lands, a ligand already lets go of much of its hold on the metal, so its binding includes that, and its first barriers aren't those of the whole molecule. Whether a search finds such a form is partly chance, and can make similar precursors' binding differ by over 2 eV. The precursor's carbon has no sink in the model's main runs, so any that stays shuts the face, and limits the growth by assumption. A lack of deposition by the precursor alone, or a window's upper end, is therefore no sign that it's stable. In the other limit, if its carbon can also become graphite with no barrier, which may be too easy, the precursor alone first goes on depositing at 150 °C in rev-vdW-DF2. Only bare C atoms and chains become graphite, so any other fragments can jam the face, and delay that by over 100 K. Near or below the simulated amounts of N*, DFT's layers rebuild the face or react, so their saturation is unsure, and a real face may go on reacting.", "rev-vdW-DF2": 323.0, "r²SCAN+rVV10": 323.0, "optB88-vdW": 323.0, "RPBE": 323.0}, {"member": "NiSi₂(111)", "note": "Perhaps lower in rev-vdW-DF2, r²SCAN+rVV10, optB88-vdW and RPBE. With shared crowding, 398 K. Any metal from the precursor by itself grows at this compound face's rates, though it would soon cover the face, so such growth may be false. As the precursor lands, a ligand already lets go of much of its hold on the metal, so its binding includes that, and its first barriers aren't those of the whole molecule. Whether a search finds such a form is partly chance, and can make similar precursors' binding differ by over 2 eV. The precursor's carbon has no sink in the model's main runs, so any that stays shuts the face, and limits the growth by assumption. A lack of deposition by the precursor alone, or a window's upper end, is therefore no sign that it's stable. In the other limit, if its carbon can also become graphite with no barrier, which may be too easy, the precursor alone first goes on depositing at 325 °C in rev-vdW-DF2. Only bare C atoms and chains become graphite, so any other fragments can jam the face, and delay that by over 100 K. Near or below the simulated amounts of Ni*, DFT's layers rebuild the face or react, so their saturation is unsure, and a real face may go on reacting.", "rev-vdW-DF2": 323.0, "r²SCAN+rVV10": 323.0, "optB88-vdW": 323.0, "RPBE": 323.0}, {"member": "δ-Ni₂Si(100)", "note": "Perhaps lower in rev-vdW-DF2, r²SCAN+rVV10, optB88-vdW and RPBE. Any metal from the precursor by itself grows at this compound face's rates, though it would soon cover the face, so such growth may be false. As the precursor lands, a ligand already lets go of much of its hold on the metal, so its binding includes that, and its first barriers aren't those of the whole molecule. Whether a search finds such a form is partly chance, and can make similar precursors' binding differ by over 2 eV. The precursor's carbon has no sink in the model's main runs, so any that stays shuts the face, and limits the growth by assumption. A lack of deposition by the precursor alone, or a window's upper end, is therefore no sign that it's stable. In the other limit, if its carbon can also become graphite with no barrier, which may be too easy, the precursor alone first goes on depositing at 50 °C in rev-vdW-DF2. Only bare C atoms and chains become graphite, so any other fragments can jam the face, and delay that by over 100 K.", "rev-vdW-DF2": 323.0, "r²SCAN+rVV10": 323.0, "optB88-vdW": 323.0, "RPBE": 323.0}], "agreement": {"margin": 25.0, "all methods but RPBE": {"on_each_member's_sign": {"agree": 4, "disagree": 0}, "on_each_pair's_order": {"agree": 0, "disagree": 0, "too_close_to_tell": 6}}, "all methods": {"on_each_member's_sign": {"agree": 4, "disagree": 0}, "on_each_pair's_order": {"agree": 0, "disagree": 0, "too_close_to_tell": 6}}, "r²SCAN+rVV10 against rev-vdW-DF2": {"on_each_member's_sign": {"agree": 4, "disagree": 0}, "on_each_pair's_order": {"agree": 0, "disagree": 0, "too_close_to_tell": 6}, "mean_difference": 0.0, "mean_absolute_difference_as_percent_of_the_mean_size": 0.0, "mean_absolute_difference_in_changes_between_members_as_percent_of_their_mean_size": null}, "optB88-vdW against rev-vdW-DF2": {"on_each_member's_sign": {"agree": 4, "disagree": 0}, "on_each_pair's_order": {"agree": 0, "disagree": 0, "too_close_to_tell": 6}, "mean_difference": 0.0, "mean_absolute_difference_as_percent_of_the_mean_size": 0.0, "mean_absolute_difference_in_changes_between_members_as_percent_of_their_mean_size": null}, "RPBE against rev-vdW-DF2": {"on_each_member's_sign": {"agree": 4, "disagree": 0}, "on_each_pair's_order": {"agree": 0, "disagree": 0, "too_close_to_tell": 6}, "mean_difference": 0.0, "mean_absolute_difference_as_percent_of_the_mean_size": 0.0, "mean_absolute_difference_in_changes_between_members_as_percent_of_their_mean_size": null}}}, {"quantity": "the lowest temperature at which the precursor by itself goes on depositing if its carbon can also become graphite with no barrier, in K", "methods_and_checks": ["Our own mean-field simulations of thermal ALD on one face of the film, every 25 °C from 50 to 650 °C, with rate constants from plane-wave DFT: rev-vdW-DF2's structures and vibrations, and each functional's single points. Doses are 10 Pa of the precursor for 2 s and 100 Pa of each co-reactant for 10 s. optB88-vdW is close kin to rev-vdW-DF2, and RPBE has no dispersion, which can give a molecule a false barrier to landing. The model has only the film's own surface and buries free carbon only where a quantity says so, so it can miss the decomposition that ends a real window. It assumes that by-products never return, so that an uphill cycle can run, that a dose of Si or B limits itself, and that just one layer of a compound film can react in a cycle, and mixes freely. It also assumes that H and a co-reactant's own species don't crowd the precursor's, though in DFT's layers they do. Many windows rest on that, so a note gives rev-vdW-DF2's value with shared crowding where it differs. Each cycle has its own list of steps, whose choice can change a carbon-bearing precursor's growth hundreds of times, and decide whether there is any. A full layer can jam, since a step's products need their whole size in it, which can give a false lack of growth. Growth can be very sensitive to those sizes: making one residue 7% smaller cut one cycle's a hundredfold, and giving fragments that differ only in H their own sizes, in place of one, moved some onsets by over 200 K, in several functionals alike. Growth counts as the film's where it's near its composition, the precursor doesn't go on depositing with its residues, and no one foreign solid stays favoured, with over one atom a nm² of its foreign elements on the face, through all the doses (in unlimited growth, the precursor's) of the last cycle, or of most of the last ones where they swing. One usually is after some dose, so a real film may be impure. Growth doesn't count as self-limited where a longer dose of the precursor, or of a co-reactant with Al or Zn, was found to raise the deposit steeply, to several layers. All four functionals put every checked deposition from a halide, a carbonyl or RuO4 too far uphill, by about half of its enthalpy's mean size, so a lack of growth, or etching, may be false even where they agree. This model missed our pass mark against published processes (70% of each outcome right, and temperatures within 50 K, better than guessing their median and 75% in order). So did an earlier version, whose cases guided its changes. It ran at its own doses, on flat faces, and is fitted to no case, but wasn't built blind to any. Growth counted, self-limited or not, at any temperature that the paper tried, unless one foreign solid stayed favoured. The figures are rev-vdW-DF2's. Its new cases are too few for a pass. Of 6 processes that grew the metal, it grew it in 3, but all of those are just old cases with one more dose. In 6 that grew an oxide or a nitride, it grew no metal, but nothing else either. For 7 precursors, its temperatures of decomposition were a mean 219 K from the published ones (42% of the absolute temperature; +162 K with its sign), or 120 K (23%; +40 K) if their carbon can become graphite, against 85 K for guessing their median. Many of the published ones are only upper bounds, and one is disputed. On the old cases, which are no test of the changes, it grew the metal in 19 of the 24 that did (RPBE in 4, and rev-vdW-DF2 in 2 if every adsorbate crowds every other), and wrongly in 3 of the 11 that didn't. It was off by 78 K (16%; +58 K) in 18 lowest reported temperatures of growth, against 47 K for guessing, and by 267 K (50%; +255 K) in 8 of decomposition, or 126 K (24%; +37 K) with graphite, against 86 K. Temperatures outside 50 to 650 °C count as those ends, and without graphite 9 of the 15 precursors didn't decompose below 650 °C. Most of the processes that grew the metal burn the ligands of Ru, Rh or Ir, and none confirms the model's growth from a chloride, or of a silicide or an aluminide. The model also missed our pass mark on published processes for Co, Cu, Ni, Pt, W and four nitrides, with no silicide or aluminide among them. They were listed beforehand, but the model was then changed after runs on closely related cycles, and a few weren't calculated. In rev-vdW-DF2 it grew the metal in 13 of 15 that did (7 if every adsorbate crowds every other, and 4 in RPBE), though two of those were only a Cu precursor's own decomposition. The count stayed at 13 until more of nitrogen's steps were added, which made it 14, but that came after these results had been seen, so the gain is no test. It grew the metal in just 2 of 12 more that had been set aside as poorer tests. It grew a conducting nitride in 2 of 10 that did, and only from 450 °C. Of 28 that gave an oxide, another nitride or nothing, it wrongly grew the conductor in 11 (4 with that crowding), and nothing in 14. With O₂ or O₃ as the only co-reactant, all 12 processes of Co, Cu, Ni and W really gave oxides, but it gave the metal in 7. It was off by a mean 122 K (23% of the absolute temperature; +89 K with its sign) in 11 lowest reported temperatures of growth, most of all on the nitrides, against 79 K for guessing their median. In 11 temperatures of decomposition, many only bounds and none on Cu or Ni, it was off by 264 K (51%; +264 K), or 135 K (26%; +84 K) with graphite, against 66 K. Those figures count as 650 °C the 2 that didn't grow below that, and the 7 that didn't decompose (1 with graphite)."], "members": [{"member": "NiSi(010)", "note": "Any metal from the precursor by itself grows at this compound face's rates, though it would soon cover the face, so such growth may be false. As the precursor lands, a ligand already lets go of much of its hold on the metal, so its binding includes that, and its first barriers aren't those of the whole molecule. Whether a search finds such a form is partly chance, and can make similar precursors' binding differ by over 2 eV. The precursor's carbon has no sink in the model's main runs, so any that stays shuts the face, and limits the growth by assumption. A lack of deposition by the precursor alone, or a window's upper end, is therefore no sign that it's stable. In the other limit, if its carbon can also become graphite with no barrier, which may be too easy, the precursor alone first goes on depositing at 175 °C in rev-vdW-DF2. Only bare C atoms and chains become graphite, so any other fragments can jam the face, and delay that by over 100 K. Near or below the simulated amounts of Ni* and N*, DFT's layers rebuild the face or react, so their saturation is unsure, and a real face may go on reacting.", "rev-vdW-DF2": 448.0, "r²SCAN+rVV10": 473.0, "optB88-vdW": 448.0, "RPBE": 423.0}, {"member": "NiSi(111)", "note": "With shared crowding, 448 K. Any metal from the precursor by itself grows at this compound face's rates, though it would soon cover the face, so such growth may be false. As the precursor lands, a ligand already lets go of much of its hold on the metal, so its binding includes that, and its first barriers aren't those of the whole molecule. Whether a search finds such a form is partly chance, and can make similar precursors' binding differ by over 2 eV. The precursor's carbon has no sink in the model's main runs, so any that stays shuts the face, and limits the growth by assumption. A lack of deposition by the precursor alone, or a window's upper end, is therefore no sign that it's stable. In the other limit, if its carbon can also become graphite with no barrier, which may be too easy, the precursor alone first goes on depositing at 150 °C in rev-vdW-DF2. Only bare C atoms and chains become graphite, so any other fragments can jam the face, and delay that by over 100 K. Near or below the simulated amounts of N*, DFT's layers rebuild the face or react, so their saturation is unsure, and a real face may go on reacting.", "rev-vdW-DF2": 423.0, "r²SCAN+rVV10": 423.0, "optB88-vdW": 448.0, "RPBE": 523.0}, {"member": "NiSi₂(111)", "note": "With shared crowding, 748 K. Any metal from the precursor by itself grows at this compound face's rates, though it would soon cover the face, so such growth may be false. As the precursor lands, a ligand already lets go of much of its hold on the metal, so its binding includes that, and its first barriers aren't those of the whole molecule. Whether a search finds such a form is partly chance, and can make similar precursors' binding differ by over 2 eV. The precursor's carbon has no sink in the model's main runs, so any that stays shuts the face, and limits the growth by assumption. A lack of deposition by the precursor alone, or a window's upper end, is therefore no sign that it's stable. In the other limit, if its carbon can also become graphite with no barrier, which may be too easy, the precursor alone first goes on depositing at 325 °C in rev-vdW-DF2. Only bare C atoms and chains become graphite, so any other fragments can jam the face, and delay that by over 100 K. Near or below the simulated amounts of Ni*, DFT's layers rebuild the face or react, so their saturation is unsure, and a real face may go on reacting.", "rev-vdW-DF2": 598.0, "r²SCAN+rVV10": 623.0, "optB88-vdW": 573.0, "RPBE": 673.0}, {"member": "δ-Ni₂Si(100)", "note": "Perhaps lower in rev-vdW-DF2, r²SCAN+rVV10, optB88-vdW and RPBE. Any metal from the precursor by itself grows at this compound face's rates, though it would soon cover the face, so such growth may be false. As the precursor lands, a ligand already lets go of much of its hold on the metal, so its binding includes that, and its first barriers aren't those of the whole molecule. Whether a search finds such a form is partly chance, and can make similar precursors' binding differ by over 2 eV. The precursor's carbon has no sink in the model's main runs, so any that stays shuts the face, and limits the growth by assumption. A lack of deposition by the precursor alone, or a window's upper end, is therefore no sign that it's stable. In the other limit, if its carbon can also become graphite with no barrier, which may be too easy, the precursor alone first goes on depositing at 50 °C in rev-vdW-DF2. Only bare C atoms and chains become graphite, so any other fragments can jam the face, and delay that by over 100 K.", "rev-vdW-DF2": 323.0, "r²SCAN+rVV10": 323.0, "optB88-vdW": 323.0, "RPBE": 323.0}], "agreement": {"margin": 25.0, "all methods but RPBE": {"on_each_member's_sign": {"agree": 4, "disagree": 0}, "on_each_pair's_order": {"agree": 5, "disagree": 0, "too_close_to_tell": 1}}, "all methods": {"on_each_member's_sign": {"agree": 4, "disagree": 0}, "on_each_pair's_order": {"agree": 5, "disagree": 1}}, "r²SCAN+rVV10 against rev-vdW-DF2": {"on_each_member's_sign": {"agree": 4, "disagree": 0}, "on_each_pair's_order": {"agree": 5, "disagree": 0, "too_close_to_tell": 1}, "mean_difference": 12.5, "mean_absolute_difference_as_percent_of_the_mean_size": 2.8, "mean_absolute_difference_in_changes_between_members_as_percent_of_their_mean_size": 11.8}, "optB88-vdW against rev-vdW-DF2": {"on_each_member's_sign": {"agree": 4, "disagree": 0}, "on_each_pair's_order": {"agree": 5, "disagree": 0, "too_close_to_tell": 1}, "mean_difference": 0.0, "mean_absolute_difference_as_percent_of_the_mean_size": 2.8, "mean_absolute_difference_in_changes_between_members_as_percent_of_their_mean_size": 17.6}, "RPBE against rev-vdW-DF2": {"on_each_member's_sign": {"agree": 4, "disagree": 0}, "on_each_pair's_order": {"agree": 5, "disagree": 0, "too_close_to_tell": 1}, "mean_difference": 37.5, "mean_absolute_difference_as_percent_of_the_mean_size": 11.2, "mean_absolute_difference_in_changes_between_members_as_percent_of_their_mean_size": 52.9}}}, {"quantity": "the width of the film's window of self-limited growth up to 400 °C, in K (25 for each temperature in it)", "methods_and_checks": ["Our own mean-field simulations of thermal ALD on one face of the film, every 25 °C from 50 to 650 °C, with rate constants from plane-wave DFT: rev-vdW-DF2's structures and vibrations, and each functional's single points. Doses are 10 Pa of the precursor for 2 s and 100 Pa of each co-reactant for 10 s. optB88-vdW is close kin to rev-vdW-DF2, and RPBE has no dispersion, which can give a molecule a false barrier to landing. The model has only the film's own surface and buries free carbon only where a quantity says so, so it can miss the decomposition that ends a real window. It assumes that by-products never return, so that an uphill cycle can run, that a dose of Si or B limits itself, and that just one layer of a compound film can react in a cycle, and mixes freely. It also assumes that H and a co-reactant's own species don't crowd the precursor's, though in DFT's layers they do. Many windows rest on that, so a note gives rev-vdW-DF2's value with shared crowding where it differs. Each cycle has its own list of steps, whose choice can change a carbon-bearing precursor's growth hundreds of times, and decide whether there is any. A full layer can jam, since a step's products need their whole size in it, which can give a false lack of growth. Growth can be very sensitive to those sizes: making one residue 7% smaller cut one cycle's a hundredfold, and giving fragments that differ only in H their own sizes, in place of one, moved some onsets by over 200 K, in several functionals alike. Growth counts as the film's where it's near its composition, the precursor doesn't go on depositing with its residues, and no one foreign solid stays favoured, with over one atom a nm² of its foreign elements on the face, through all the doses (in unlimited growth, the precursor's) of the last cycle, or of most of the last ones where they swing. One usually is after some dose, so a real film may be impure. Growth doesn't count as self-limited where a longer dose of the precursor, or of a co-reactant with Al or Zn, was found to raise the deposit steeply, to several layers. All four functionals put every checked deposition from a halide, a carbonyl or RuO4 too far uphill, by about half of its enthalpy's mean size, so a lack of growth, or etching, may be false even where they agree. This model missed our pass mark against published processes (70% of each outcome right, and temperatures within 50 K, better than guessing their median and 75% in order). So did an earlier version, whose cases guided its changes. It ran at its own doses, on flat faces, and is fitted to no case, but wasn't built blind to any. Growth counted, self-limited or not, at any temperature that the paper tried, unless one foreign solid stayed favoured. The figures are rev-vdW-DF2's. Its new cases are too few for a pass. Of 6 processes that grew the metal, it grew it in 3, but all of those are just old cases with one more dose. In 6 that grew an oxide or a nitride, it grew no metal, but nothing else either. For 7 precursors, its temperatures of decomposition were a mean 219 K from the published ones (42% of the absolute temperature; +162 K with its sign), or 120 K (23%; +40 K) if their carbon can become graphite, against 85 K for guessing their median. Many of the published ones are only upper bounds, and one is disputed. On the old cases, which are no test of the changes, it grew the metal in 19 of the 24 that did (RPBE in 4, and rev-vdW-DF2 in 2 if every adsorbate crowds every other), and wrongly in 3 of the 11 that didn't. It was off by 78 K (16%; +58 K) in 18 lowest reported temperatures of growth, against 47 K for guessing, and by 267 K (50%; +255 K) in 8 of decomposition, or 126 K (24%; +37 K) with graphite, against 86 K. Temperatures outside 50 to 650 °C count as those ends, and without graphite 9 of the 15 precursors didn't decompose below 650 °C. Most of the processes that grew the metal burn the ligands of Ru, Rh or Ir, and none confirms the model's growth from a chloride, or of a silicide or an aluminide. The model also missed our pass mark on published processes for Co, Cu, Ni, Pt, W and four nitrides, with no silicide or aluminide among them. They were listed beforehand, but the model was then changed after runs on closely related cycles, and a few weren't calculated. In rev-vdW-DF2 it grew the metal in 13 of 15 that did (7 if every adsorbate crowds every other, and 4 in RPBE), though two of those were only a Cu precursor's own decomposition. The count stayed at 13 until more of nitrogen's steps were added, which made it 14, but that came after these results had been seen, so the gain is no test. It grew the metal in just 2 of 12 more that had been set aside as poorer tests. It grew a conducting nitride in 2 of 10 that did, and only from 450 °C. Of 28 that gave an oxide, another nitride or nothing, it wrongly grew the conductor in 11 (4 with that crowding), and nothing in 14. With O₂ or O₃ as the only co-reactant, all 12 processes of Co, Cu, Ni and W really gave oxides, but it gave the metal in 7. It was off by a mean 122 K (23% of the absolute temperature; +89 K with its sign) in 11 lowest reported temperatures of growth, most of all on the nitrides, against 79 K for guessing their median. In 11 temperatures of decomposition, many only bounds and none on Cu or Ni, it was off by 264 K (51%; +264 K), or 135 K (26%; +84 K) with graphite, against 66 K. Those figures count as 650 °C the 2 that didn't grow below that, and the 7 that didn't decompose (1 with graphite)."], "members": [{"member": "NiSi(010)", "note": "Any metal from the precursor by itself grows at this compound face's rates, though it would soon cover the face, so such growth may be false. As the precursor lands, a ligand already lets go of much of its hold on the metal, so its binding includes that, and its first barriers aren't those of the whole molecule. Whether a search finds such a form is partly chance, and can make similar precursors' binding differ by over 2 eV. The precursor's carbon has no sink in the model's main runs, so any that stays shuts the face, and limits the growth by assumption. A lack of deposition by the precursor alone, or a window's upper end, is therefore no sign that it's stable. In the other limit, if its carbon can also become graphite with no barrier, which may be too easy, the precursor alone first goes on depositing at 175 °C in rev-vdW-DF2. Only bare C atoms and chains become graphite, so any other fragments can jam the face, and delay that by over 100 K. At 100 °C in rev-vdW-DF2; 225 to 250 °C in RPBE the cycles don't settle, but swing, and their mean is given. Such swings need the model's uniform layer, and may not be real. In rev-vdW-DF2 at 200 to 225 and 350 to 375 °C a dose converts or removes nearly all of the main solid in the one layer within reach, so with a deeper reach it might go on. Near or below the simulated amounts of Ni* and N*, DFT's layers rebuild the face or react, so their saturation is unsure, and a real face may go on reacting.", "rev-vdW-DF2": 0.0, "r²SCAN+rVV10": 0.0, "optB88-vdW": 0.0, "RPBE": 0.0}, {"member": "NiSi(111)", "note": "Any metal from the precursor by itself grows at this compound face's rates, though it would soon cover the face, so such growth may be false. As the precursor lands, a ligand already lets go of much of its hold on the metal, so its binding includes that, and its first barriers aren't those of the whole molecule. Whether a search finds such a form is partly chance, and can make similar precursors' binding differ by over 2 eV. The precursor's carbon has no sink in the model's main runs, so any that stays shuts the face, and limits the growth by assumption. A lack of deposition by the precursor alone, or a window's upper end, is therefore no sign that it's stable. In the other limit, if its carbon can also become graphite with no barrier, which may be too easy, the precursor alone first goes on depositing at 150 °C in rev-vdW-DF2. Only bare C atoms and chains become graphite, so any other fragments can jam the face, and delay that by over 100 K. At 125 to 150 °C in rev-vdW-DF2; 175 to 200 °C in r²SCAN+rVV10 the cycles don't settle, but swing, and their mean is given. Such swings need the model's uniform layer, and may not be real. In rev-vdW-DF2 at 350 to 400 °C a dose converts or removes nearly all of the main solid in the one layer within reach, so with a deeper reach it might go on. Near or below the simulated amounts of N*, DFT's layers rebuild the face or react, so their saturation is unsure, and a real face may go on reacting.", "rev-vdW-DF2": 0.0, "r²SCAN+rVV10": 0.0, "optB88-vdW": 0.0, "RPBE": 0.0}, {"member": "NiSi₂(111)", "note": "Any metal from the precursor by itself grows at this compound face's rates, though it would soon cover the face, so such growth may be false. As the precursor lands, a ligand already lets go of much of its hold on the metal, so its binding includes that, and its first barriers aren't those of the whole molecule. Whether a search finds such a form is partly chance, and can make similar precursors' binding differ by over 2 eV. The precursor's carbon has no sink in the model's main runs, so any that stays shuts the face, and limits the growth by assumption. A lack of deposition by the precursor alone, or a window's upper end, is therefore no sign that it's stable. In the other limit, if its carbon can also become graphite with no barrier, which may be too easy, the precursor alone first goes on depositing at 325 °C in rev-vdW-DF2. Only bare C atoms and chains become graphite, so any other fragments can jam the face, and delay that by over 100 K. Growth counts as self-limited at 250 °C in rev-vdW-DF2; 250 °C in optB88-vdW, but may not be saturated, since at up to 100 K less the deposit rises steeply with a longer dose. In rev-vdW-DF2 at 275 to 400 °C a dose converts or removes nearly all of the main solid in the one layer within reach, so with a deeper reach it might go on. Near or below the simulated amounts of Ni*, DFT's layers rebuild the face or react, so their saturation is unsure, and a real face may go on reacting.", "rev-vdW-DF2": 25.0, "r²SCAN+rVV10": 50.0, "optB88-vdW": 0.0, "RPBE": 0.0}, {"member": "δ-Ni₂Si(100)", "note": "Any metal from the precursor by itself grows at this compound face's rates, though it would soon cover the face, so such growth may be false. As the precursor lands, a ligand already lets go of much of its hold on the metal, so its binding includes that, and its first barriers aren't those of the whole molecule. Whether a search finds such a form is partly chance, and can make similar precursors' binding differ by over 2 eV. The precursor's carbon has no sink in the model's main runs, so any that stays shuts the face, and limits the growth by assumption. A lack of deposition by the precursor alone, or a window's upper end, is therefore no sign that it's stable. In the other limit, if its carbon can also become graphite with no barrier, which may be too easy, the precursor alone first goes on depositing at 50 °C in rev-vdW-DF2. Only bare C atoms and chains become graphite, so any other fragments can jam the face, and delay that by over 100 K. In rev-vdW-DF2 at 125 to 150 °C a dose converts or removes nearly all of the main solid in the one layer within reach, so with a deeper reach it might go on. Near or below the simulated amounts of Si*, DFT's layers rebuild the face or react, so their saturation is unsure, and a real face may go on reacting.", "rev-vdW-DF2": 0.0, "r²SCAN+rVV10": 0.0, "optB88-vdW": 0.0, "RPBE": 0.0}], "agreement": {"margin": 25.0, "all methods but RPBE": {"on_each_member's_sign": {"agree": 0, "disagree": 0, "too_close_to_tell": 4}, "on_each_pair's_order": {"agree": 0, "disagree": 0, "too_close_to_tell": 6}}, "all methods": {"on_each_member's_sign": {"agree": 0, "disagree": 0, "too_close_to_tell": 4}, "on_each_pair's_order": {"agree": 0, "disagree": 0, "too_close_to_tell": 6}}, "r²SCAN+rVV10 against rev-vdW-DF2": {"on_each_member's_sign": {"agree": 0, "disagree": 0, "too_close_to_tell": 4}, "on_each_pair's_order": {"agree": 0, "disagree": 0, "too_close_to_tell": 6}, "mean_difference": 6.25, "mean_absolute_difference_as_percent_of_the_mean_size": null, "mean_absolute_difference_in_changes_between_members_as_percent_of_their_mean_size": null}, "optB88-vdW against rev-vdW-DF2": {"on_each_member's_sign": {"agree": 0, "disagree": 0, "too_close_to_tell": 4}, "on_each_pair's_order": {"agree": 0, "disagree": 0, "too_close_to_tell": 6}, "mean_difference": -6.25, "mean_absolute_difference_as_percent_of_the_mean_size": null, "mean_absolute_difference_in_changes_between_members_as_percent_of_their_mean_size": null}, "RPBE against rev-vdW-DF2": {"on_each_member's_sign": {"agree": 0, "disagree": 0, "too_close_to_tell": 4}, "on_each_pair's_order": {"agree": 0, "disagree": 0, "too_close_to_tell": 6}, "mean_difference": -6.25, "mean_absolute_difference_as_percent_of_the_mean_size": null, "mean_absolute_difference_in_changes_between_members_as_percent_of_their_mean_size": null}}}]}